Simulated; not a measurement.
{"material": "P6₃/mmc InGaO₃(11-20) on F-43m GaAs(110)", "family": "junctions of semiconductors and insulators", "design": {"substrate": "GaAs", "film": "InGaO3", "fit": 1}, "method": "One abrupt interface between two stoichiometric slabs in vacuum, at 0 K, with the film strained to the substrate. Indices are on the axes of each space group's standard setting. Each crystal was relaxed beforehand in r²SCAN+rVV10 in VASP. The learned potential PET-MAD ranked its faces and endings, and with D3 chose the arrangement, and but for magnetic metals and some other magnets set the film's thinning and inner displacements and each slab's far face, which DFT holds as they are. r²SCAN+rVV10 in our DFT code (PAW, 480 eV, dipole correction) relaxed up to 6 Å on each side of the interface, and the same atoms of each slab alone, for up to three pairs of endings. The values are those of the pair with the highest work of separation less the cost of its two cuts, which is the potential's less what the bare slabs gain in DFT. Band edges are those of the unstrained bulk crystals in HSE06, plus any spin–orbit shift from r²SCAN in VASP, lined up by the atoms' potentials in each slab's middle, and followed to the interface along any field there.", "check_against_measurements": {"summary": "The valence offsets were compared with published measurements on 103 pairs, whatever face was measured, and the conduction offsets on 40, many of them derived from measured gaps. They were 0.91 and 0.93 eV off (root mean square). Half of the valence offsets were within 0.38 eV, but 19 missed by over 1 eV, and the worst by 3.9 eV. Sorted afterwards, those with a face that is said to be made neutral by a partly filled plane, or with a warning of a field, did no better than predicting no change, and those with a gap of over 6 eV were about 1.2 eV off. The work and the dipole are unchecked. About a fifth of the library was added after this comparison: most of its magnets, ordered alloys and semimetals, every crystal of over 24 atoms, and those with Pr, Nd or a noble gas.", "properties": {"valence offset": {"bar": "missed, with a mean error in a change of 0.92 eV, against a bar of 0.35 and 1.76 for predicting no change", "least_change_taken_as_resolved": "0.95 eV"}, "conduction offset": {"bar": "missed, with a mean error in a change of 0.70 eV, against a bar of 0.35 and 1.42 for predicting no change", "least_change_taken_as_resolved": "0.95 eV"}}}, "known_limit": "Our DFT code often warns that a k-mesh, which is shifted off Γ, lacks the crystal's symmetry. For 107 bulk crystals with that warning, the HSE06 gaps were within 0.1 eV of VASP's. Its effect on the slabs is untested.", "warnings": ["Nothing tests how far the two crystals would react in time, or whether this interface could be grown. Other faces, endings or oxygen contents can give very different values."], "caution": "Some of these results are doubtful; see the notes after them.", "substrate": {"formula": "GaAs", "space_group": "F-43m", "lattice_lengths_A": [5.65, 5.65, 5.65], "face": "(110)", "cells_in_the_ending": 1, "outer_planes_before_relaxing": "GaAs, GaAs at 2.0 Å", "on_the_relaxed_bare_face": "each element's outermost atom lies at a depth of 0.0 Å for As and 0.7 Å for Ga", "hse06_gap_eV": 1.31, "r2scan_rvv10_gap_without_spin_orbit_coupling_eV": 1.02, "spin_orbit_coupling_included": true, "bare_ionisation_energy_eV": 5.17, "bare_electron_affinity_eV": 3.87}, "film": {"formula": "InGaO3", "space_group": "P6_3/mmc", "lattice_lengths_A": [3.322, 3.322, 12.027], "face": "(11-20)", "cells_in_the_ending": 1, "outer_planes_before_relaxing": "In₂Ga₂O₆, In₂Ga₂O₆ at 1.7 Å", "on_the_relaxed_bare_face": "each element's outermost atom lies at a depth of 0.0 Å for O, 0.2 Å for In and 0.3 Å for Ga", "note": "The lattice lengths are the unstrained crystal's, and the bare levels the strained film's.", "hse06_gap_eV": 3.3, "r2scan_rvv10_gap_without_spin_orbit_coupling_eV": 2.19, "spin_orbit_coupling_included": true, "bare_ionisation_energy_eV": 7.21, "bare_electron_affinity_eV": 3.91}, "fit": "1 cell of InGaO₃(11-20) on 3 of GaAs(110), with [1-100] along [001], in 67.7 Å² and 182 atoms; the film is strained by −0.4% and −1.8% in the plane and +1.3% along its normal", "values": {"valence_offset_eV": -2.95, "conduction_offset_eV": -0.96, "work_of_separation_J_per_m2": 1.09, "shortest_distance_across_A": 1.82, "interface_dipole_eV": -0.91, "alignment": "staggered (type II), with the lower conduction edge in InGaO₃ and the higher valence edge in GaAs"}, "standard_errors": {}, "definitions": {"valence_offset_eV": "The film's valence edge less the substrate's.", "conduction_offset_eV": "The film's conduction edge less the substrate's.", "work_of_separation_J_per_m2": "The energy to part the interface into two relaxed slabs, with the film still strained.", "shortest_distance_across_A": "The shortest distance between an atom of the substrate and one of the film.", "interface_dipole_eV": "How far joining raises the film's levels against the substrate's, from where a common vacuum level puts them."}, "search": ["the learned potential PET-MAD, with D3's dispersion, relaxed 32 placings, and has a work of separation of 1.02 J/m² for this one", "GaAs ends, before relaxing and in one cell of its face, in GaAs, GaAs at 2.0 Å", "InGaO₃ ends, before relaxing and in one cell of its face, in In₂Ga₂O₆, In₂Ga₂O₆ at 1.7 Å"], "other_endings": [], "bonding": "shortest distance across 1.82 Å (O–Ga, the film's atom first); contacts within 1.17 times their covalent radii and 0.7 Å of both atoms' shortest: O–Ga 3.0 per nm² at 1.82–1.84 Å, In–As 3.0 per nm² at 2.55–2.71 Å", "structure": {"cell_A": [[0.0, 5.65, 0.0], [-11.985, 0.0, 0.0], [0.0, 0.0, 56.0]], "symbols": "Ga As Ga As Ga As Ga As Ga As Ga As Ga As Ga As Ga As Ga As Ga As Ga As Ga As Ga As Ga As Ga As Ga As Ga As Ga As Ga As Ga As Ga As Ga As Ga As Ga As Ga As Ga As Ga As Ga As Ga As Ga As Ga As Ga As Ga As Ga As Ga As In In Ga Ga O O O O O O In In Ga Ga O O O O O O In In Ga Ga O O O O O O In In Ga Ga O O O O O O In In Ga Ga O O O O O O In In Ga Ga O O O O O O In In Ga Ga O O O O O O In In Ga Ga O O O O O O In In Ga Ga O O O O O O In In Ga Ga O O O O O O In In Ga Ga O O O O O O", "substrate_atoms": 72, "positions_from_the_learned_potential_A": [[-6.0, 2.42, 7.97], [-8.0, 1.23, 7.3], [-7.99, 0.01, 9.45], [-6.0, 4.25, 9.55], [-5.99, 2.81, 11.55], [-7.99, 1.39, 11.52], [-7.99, 0.0, 13.53], [-5.99, 4.24, 13.53], [-5.99, 2.82, 15.53], [-7.99, 1.41, 15.53], [-7.99, 0.0, 17.52], [-5.99, 4.24, 17.52], [-5.99, 2.82, 19.52], [-7.99, 1.41, 19.52], [-7.99, 0.0, 21.52], [-5.99, 4.24, 21.52], [-5.99, 2.82, 23.52], [-7.99, 1.41, 23.52], [-8.03, 0.03, 25.56], [-6.01, 4.29, 25.43], [-5.99, 2.89, 27.39], [-7.95, 1.47, 27.54], [-7.75, 5.55, 29.43], [-5.99, 3.94, 29.5], [-2.0, 2.42, 7.97], [-4.0, 1.23, 7.3], [-4.0, 0.01, 9.45], [-2.0, 4.25, 9.55], [-2.0, 2.81, 11.55], [-4.0, 1.39, 11.52], [-3.99, 0.0, 13.53], [-2.0, 4.24, 13.53], [-2.0, 2.82, 15.53], [-3.99, 1.41, 15.53], [-3.99, 0.0, 17.52], [-2.0, 4.24, 17.52], [-2.0, 2.82, 19.52], [-3.99, 1.41, 19.52], [-3.99, 0.0, 21.52], [-2.0, 4.24, 21.52], [-2.0, 2.82, 23.52], [-3.99, 1.41, 23.52], [-3.97, 5.61, 25.47], [-1.97, 4.21, 25.53], [-2.02, 2.7, 27.5], [-4.06, 1.41, 27.38], [-4.2, 5.63, 29.32], [-2.14, 4.24, 29.37], [-9.99, 2.42, 7.97], [-0.01, 1.23, 7.3], [-0.0, 0.01, 9.45], [-9.99, 4.25, 9.55], [-9.99, 2.81, 11.55], [-0.0, 1.39, 11.52], [-11.98, 0.0, 13.53], [-9.99, 4.24, 13.53], [-9.99, 2.82, 15.53], [0.0, 1.41, 15.53], [0.0, 0.0, 17.52], [-9.99, 4.24, 17.52], [-9.99, 2.82, 19.52], [-11.98, 1.41, 19.52], [-11.98, 0.0, 21.52], [-9.99, 4.24, 21.52], [-9.99, 2.82, 23.52], [0.0, 1.41, 23.52], [-11.96, 0.01, 25.55], [-9.99, 4.22, 25.55], [-9.96, 2.86, 27.63], [-11.96, 1.39, 27.58], [-0.12, 5.57, 29.57], [-9.91, 4.4, 29.56], [-2.1, 3.74, 48.51], [-8.09, 3.66, 48.51], [-11.4, 2.16, 48.43], [-5.4, 5.24, 48.43], [-11.76, 3.98, 48.6], [-5.77, 3.43, 48.6], [-1.28, 1.81, 48.7], [-3.52, 5.31, 48.68], [-7.27, 5.59, 48.7], [-9.51, 2.09, 48.68], [-2.53, 0.88, 47.05], [-8.52, 0.87, 47.05], [-11.42, 4.78, 46.95], [-5.43, 2.63, 46.95], [-11.33, 1.01, 46.93], [-5.34, 0.75, 46.93], [-1.41, 4.78, 46.78], [-3.46, 2.78, 47.04], [-7.4, 2.62, 46.78], [-9.46, 4.63, 47.04], [-2.51, 3.71, 45.25], [-8.5, 3.69, 45.25], [-11.46, 1.88, 45.23], [-5.46, 5.53, 45.23], [-11.37, 3.79, 45.29], [-5.38, 3.62, 45.29], [-1.42, 1.85, 45.3], [-3.51, 5.61, 45.24], [-7.41, 5.56, 45.3], [-9.5, 1.79, 45.24], [-2.45, 0.88, 43.59], [-8.45, 0.88, 43.59], [-11.44, 4.66, 43.59], [-5.45, 2.75, 43.59], [-11.44, 0.91, 43.59], [-5.45, 0.85, 43.59], [-1.41, 4.65, 43.59], [-3.5, 2.76, 43.59], [-7.4, 2.79, 43.59], [-9.49, 4.62, 43.59], [-2.45, 3.7, 41.91], [-8.45, 3.7, 41.91], [-11.44, 1.83, 41.91], [-5.45, 5.57, 41.91], [-11.44, 3.74, 41.91], [-5.45, 3.67, 41.91], [-1.41, 1.82, 41.91], [-3.5, 5.58, 41.91], [-7.4, 5.61, 41.91], [-9.49, 1.8, 41.91], [-2.45, 0.88, 40.23], [-8.45, 0.88, 40.23], [-11.44, 4.66, 40.23], [-5.45, 2.75, 40.23], [-11.44, 0.91, 40.23], [-5.45, 0.85, 40.23], [-1.41, 4.65, 40.23], [-3.5, 2.76, 40.23], [-7.4, 2.79, 40.23], [-9.49, 4.62, 40.23], [-2.45, 3.7, 38.54], [-8.45, 3.7, 38.54], [-11.44, 1.83, 38.54], [-5.45, 5.57, 38.54], [-11.44, 3.74, 38.54], [-5.45, 3.67, 38.54], [-1.41, 1.82, 38.54], [-3.5, 5.58, 38.54], [-7.4, 5.61, 38.54], [-9.49, 1.8, 38.54], [-2.45, 0.88, 36.86], [-8.45, 0.88, 36.86], [-11.44, 4.66, 36.86], [-5.45, 2.75, 36.86], [-11.44, 0.91, 36.86], [-5.45, 0.85, 36.86], [-1.41, 4.65, 36.86], [-3.5, 2.76, 36.86], [-7.4, 2.79, 36.86], [-9.49, 4.62, 36.86], [-2.55, 3.7, 35.22], [-8.49, 3.72, 35.14], [-11.39, 1.86, 35.25], [-5.43, 5.6, 35.19], [-11.39, 3.75, 35.18], [-5.34, 3.67, 35.18], [-1.36, 1.93, 35.33], [-3.49, 5.64, 35.17], [-7.4, 5.56, 35.13], [-9.44, 1.8, 35.09], [-2.11, 0.86, 33.67], [-8.29, 0.89, 33.4], [-11.5, 4.57, 33.48], [-5.38, 2.85, 33.47], [-11.69, 0.83, 33.65], [-5.58, 0.98, 33.57], [-1.61, 4.59, 33.48], [-3.26, 2.47, 33.4], [-7.34, 2.93, 33.3], [-9.53, 4.69, 33.38], [-2.55, 3.6, 31.8], [-8.59, 3.68, 31.72], [-11.28, 1.75, 31.99], [-5.5, 0.08, 31.91], [-11.92, 3.43, 32.12], [-4.7, 4.16, 32.38], [-0.55, 0.83, 31.08], [-4.3, 0.95, 30.88], [-7.35, 0.02, 31.53], [-9.48, 1.75, 31.88]], "relaxed_positions_A": [[-6.0, 2.42, 7.97], [-8.0, 1.23, 7.3], [-7.99, 0.01, 9.45], [-6.0, 4.25, 9.55], [-5.99, 2.81, 11.55], [-7.99, 1.39, 11.52], [-7.99, 0.0, 13.53], [-5.99, 4.24, 13.53], [-5.99, 2.82, 15.53], [-7.99, 1.41, 15.53], [-7.99, 0.0, 17.52], [-5.99, 4.24, 17.52], [-5.99, 2.82, 19.52], [-7.99, 1.41, 19.52], [-7.99, 0.0, 21.52], [-5.99, 4.24, 21.52], [-5.99, 2.82, 23.52], [-7.99, 1.41, 23.52], [-8.05, -0.0, 25.49], [-6.02, 4.28, 25.45], [-5.99, 2.88, 27.41], [-8.01, 1.53, 27.4], [-7.91, 5.44, 29.02], [-6.1, 3.98, 29.54], [-2.0, 2.42, 7.97], [-4.0, 1.23, 7.3], [-4.0, 0.01, 9.45], [-2.0, 4.25, 9.55], [-2.0, 2.81, 11.55], [-4.0, 1.39, 11.52], [-3.99, 0.0, 13.53], [-2.0, 4.24, 13.53], [-2.0, 2.82, 15.53], [-3.99, 1.41, 15.53], [-3.99, 0.0, 17.52], [-2.0, 4.24, 17.52], [-2.0, 2.82, 19.52], [-3.99, 1.41, 19.52], [-3.99, 0.0, 21.52], [-2.0, 4.24, 21.52], [-2.0, 2.82, 23.52], [-3.99, 1.41, 23.52], [-3.99, 5.62, 25.47], [-2.0, 4.21, 25.54], [-2.05, 2.72, 27.51], [-4.07, 1.39, 27.43], [-4.24, 5.64, 29.39], [-2.18, 4.25, 29.41], [-9.99, 2.42, 7.97], [-0.01, 1.23, 7.3], [-0.0, 0.01, 9.45], [-9.99, 4.25, 9.55], [-9.99, 2.81, 11.55], [-0.0, 1.39, 11.52], [-11.98, 0.0, 13.53], [-9.99, 4.24, 13.53], [-9.99, 2.82, 15.53], [0.0, 1.41, 15.53], [0.0, 0.0, 17.52], [-9.99, 4.24, 17.52], [-9.99, 2.82, 19.52], [-11.98, 1.41, 19.52], [-11.98, 0.0, 21.52], [-9.99, 4.24, 21.52], [-9.99, 2.82, 23.52], [0.0, 1.41, 23.52], [-12.0, 0.02, 25.54], [-10.03, 4.22, 25.54], [-10.04, 2.87, 27.61], [-12.0, 1.39, 27.58], [-0.15, 5.58, 29.58], [-9.98, 4.35, 29.6], [-2.05, 3.73, 48.57], [-8.04, 3.65, 48.57], [-11.34, 2.15, 48.49], [-5.35, 5.22, 48.49], [-11.71, 3.96, 48.66], [-5.72, 3.41, 48.66], [-1.23, 1.8, 48.77], [-3.47, 5.3, 48.74], [-7.22, 5.57, 48.77], [-9.46, 2.08, 48.74], [-2.48, 0.87, 47.12], [-8.47, 0.86, 47.12], [-11.37, 4.76, 47.01], [-5.38, 2.61, 47.01], [-11.28, 0.99, 46.99], [-5.29, 0.73, 46.99], [-1.36, 4.76, 46.84], [-3.41, 2.76, 47.11], [-7.35, 2.61, 46.84], [-9.4, 4.61, 47.11], [-2.46, 3.7, 45.31], [-8.45, 3.68, 45.32], [-11.4, 1.86, 45.3], [-5.41, 5.51, 45.3], [-11.32, 3.77, 45.36], [-5.33, 3.6, 45.35], [-1.36, 1.84, 45.37], [-3.46, 5.6, 45.31], [-7.36, 5.54, 45.36], [-9.45, 1.78, 45.31], [-2.4, 0.86, 43.66], [-8.39, 0.86, 43.65], [-11.39, 4.64, 43.66], [-5.4, 2.73, 43.65], [-11.39, 0.9, 43.66], [-5.4, 0.83, 43.65], [-1.36, 4.63, 43.66], [-3.45, 2.74, 43.66], [-7.35, 2.77, 43.65], [-9.44, 4.61, 43.65], [-2.4, 3.69, 41.97], [-8.39, 3.69, 41.97], [-11.39, 1.82, 41.97], [-5.4, 5.56, 41.97], [-11.39, 3.72, 41.97], [-5.4, 3.66, 41.97], [-1.36, 1.81, 41.97], [-3.45, 5.57, 41.97], [-7.35, 5.6, 41.97], [-9.44, 1.78, 41.97], [-2.4, 0.86, 40.29], [-8.39, 0.86, 40.29], [-11.39, 4.64, 40.29], [-5.4, 2.73, 40.29], [-11.39, 0.9, 40.29], [-5.4, 0.83, 40.29], [-1.36, 4.63, 40.29], [-3.45, 2.74, 40.29], [-7.35, 2.77, 40.29], [-9.44, 4.61, 40.29], [-2.4, 3.69, 38.61], [-8.39, 3.69, 38.61], [-11.39, 1.82, 38.61], [-5.4, 5.56, 38.61], [-11.39, 3.72, 38.61], [-5.4, 3.66, 38.61], [-1.36, 1.81, 38.61], [-3.45, 5.57, 38.61], [-7.35, 5.6, 38.61], [-9.44, 1.78, 38.61], [-2.4, 0.86, 36.93], [-8.39, 0.86, 36.92], [-11.39, 4.64, 36.93], [-5.4, 2.73, 36.93], [-11.39, 0.9, 36.93], [-5.4, 0.83, 36.93], [-1.36, 4.63, 36.93], [-3.45, 2.74, 36.93], [-7.35, 2.77, 36.92], [-9.44, 4.61, 36.92], [-2.5, 3.69, 35.27], [-8.44, 3.71, 35.18], [-11.35, 1.84, 35.29], [-5.38, 5.58, 35.25], [-11.37, 3.75, 35.24], [-5.28, 3.66, 35.25], [-1.31, 1.9, 35.4], [-3.43, 5.62, 35.26], [-7.35, 5.56, 35.22], [-9.41, 1.79, 35.17], [-2.07, 0.85, 33.73], [-8.28, 0.88, 33.47], [-11.45, 4.56, 33.52], [-5.35, 2.84, 33.54], [-11.64, 0.83, 33.69], [-5.44, 0.98, 33.68], [-1.57, 4.6, 33.53], [-3.19, 2.48, 33.47], [-7.29, 2.89, 33.41], [-9.51, 4.65, 33.45], [-2.49, 3.59, 31.85], [-8.47, 3.72, 31.76], [-11.23, 1.76, 32.02], [-5.48, 0.06, 32.03], [-11.91, 3.42, 32.17], [-4.65, 4.12, 32.41], [-0.51, 0.85, 31.11], [-4.32, 0.96, 30.96], [-7.3, -0.1, 31.85], [-9.43, 1.8, 31.94]], "largest_force_eV_per_A": 0.057}, "notes_on_the_results": {"warnings": ["The joined cell has rearranged, moving an atom of O in InGaO₃ by 1.6 Å, and another search could end elsewhere.", "The crystals have begun to react or mix, and the values include that. These atoms have lost at least half of their shortest bonds to their own crystal, and are bonded to the other: 2 O of InGaO₃ (from In to Ga)."]}, "run_times": ["structure search with the learned potential PET-MAD and D3 (182 atoms): 662 s on 16 vCPUs (AMD EPYC).", "r²SCAN+rVV10 potentials and edges of a bulk crystal in our DFT code, 2 runs (2 to 10 atoms): 6 to 9 s each on 16 vCPUs (AMD EPYC, Intel Xeon).", "HSE06 band edges of a bulk crystal in our DFT code, 2 runs (2 to 10 atoms): 8 to 11 s each on 16 vCPUs (AMD EPYC, Intel Xeon).", "r²SCAN+rVV10 relaxation of a slab in our DFT code, 3 runs (72 to 182 atoms): 50 to 733 s each on 16 vCPUs (AMD EPYC).", "r²SCAN+rVV10 single point of a slab in our DFT code, 3 runs (72 to 182 atoms): 39 to 250 s each on 16 vCPUs (AMD EPYC)."]}